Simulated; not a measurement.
{"formula": "RaZnAsF", "space_group": "P4/nmm", "property": "effective masses", "method": {"name": "r²SCAN without spin–orbit coupling or phonons, as the bare bands' conductivity masses, averaged over each edge's carriers at 300 K", "program": "The DFT code and BoltzTraP2 26.3.1", "known_error": "In our tests against HSE06 with spin–orbit coupling, r²SCAN's mean masses were 8% off for the electrons of 12 semiconductors and 13% off for the holes of nine, which were mostly too light."}, "notes": ["A carrier's mass is the harmonic mean over directions.", "The distance to the next band is the least at one k-point, among the states within 0.1 eV of the edge.", "Spin–orbit coupling on its heavy atoms can change the masses markedly.", "Spin–orbit coupling splits a degenerate valence top, and can make the holes' density-of-states mass lighter.", "Values are capped at 50 mₑ. A heavier mass is only rough, and the interpolation's noise can make it far too light.", "The remaining notes are on the crystal's structure and ground state.", "Nearly all the compounds of Ra from which the hull is built are copies of like elements' compounds, so a missing competing phase is likelier than usual.", "With spin–orbit coupling a gap in r²SCAN is usually too narrow, so it needn't be nearer the real one than the gap without."], "caution": "Some of these results are doubtful; see the notes after them.", "values": {"electron_mass_mₑ": 0.23, "electron_masses_by_direction_mₑ": {"in the ab plane": 0.16, "along c": 5.8}, "electron_density_of_states_mass_mₑ": 0.45, "effective_density_of_conduction_states_at_300_K_per_cm3": 7.5e+18, "conduction_bottom_at": "Γ", "distance_to_the_next_conduction_band_eV": 1.32, "hole_mass_mₑ": 0.48, "hole_masses_by_direction_mₑ": {"in the ab plane": 0.32, "along c": "over 50"}, "hole_density_of_states_mass_mₑ": 2.9, "effective_density_of_valence_states_at_300_K_per_cm3": 1.2e+20, "valence_top_at": "Γ", "distance_to_the_next_valence_band_eV": 0.0}, "structure": {"origin_choice": 2, "cell": {"a": 4.299, "c": 9.849}, "sites": [["Ra", "2c", 0.25, 0.25, 0.3326], ["Zn", "2a", 0.75, 0.25, 0], ["As", "2c", 0.25, 0.25, 0.8528], ["F", "2b", 0.75, 0.25, 0.5]], "relaxed_in": "r²SCAN", "starting_structure": "a guess, made by putting other elements into another crystal's structure, with its cell estimated from like compounds, by learned potentials and a fit to DFT's volumes"}, "ground_state": {"method": "r²SCAN", "program": "dft", "energy_above_hull_meV_per_atom": 0, "magnetic_order": "none"}, "notes_on_the_results": {"notes": ["Holes, whose edge lies at Γ: 0.32 mₑ in the ab plane and 220 along c, with a harmonic mean of 0.48. Their density-of-states mass, with all bands and valleys, is 2.86 mₑ. Two bands meet at the edge, to within 5 meV.", "With spin–orbit coupling the valence top is at Z, so the holes' masses may differ from these.", "The remaining notes are on the crystal's structure and ground state.", "In r²SCAN, a gap as narrow as this crystal's is often half the real one, or less."]}, "run_times": {"this_property": ["r²SCAN single point with band energies, 3 runs (8 atoms, 128 k-points): from 19 s (bands at 1 k-point) to 26 s (bands at 40 k-points) on 4 vCPUs (Intel Xeon), summing to 70 s.", "r²SCAN single point with band energies, 4 runs (8 atoms, 128 k-points): from 7 s (bands at 228 k-points) to 27 s (bands at 320 k-points) on 16 vCPUs, summing to 83 s.", "BoltzTraP2, band interpolation and Boltzmann transport (8 atoms, 3 bands, 594 irreducible k-points): 16 s on 4 vCPUs (AMD EPYC).", "Together these used 28 vCPU-minutes."]}}